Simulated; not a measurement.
{"material": "R-3m LiPb(10-11) on P6₃mc CdS(11-20)", "family": "metals on semiconductors and insulators", "design": {"substrate": "CdS", "film": "LiPb", "fit": 1}, "method": "One abrupt interface between two stoichiometric slabs in vacuum, at 0 K, with the film strained to the substrate. Indices are on the axes of each space group's standard setting. Each crystal was relaxed beforehand in r²SCAN+rVV10 in VASP. The learned potential PET-MAD ranked its faces and endings, and with D3 chose the arrangement, and but for magnetic metals and some other magnets set the film's thinning and inner displacements and each slab's far face, which DFT holds as they are. r²SCAN+rVV10 in our DFT code (PAW, 480 eV, dipole correction) relaxed up to 6 Å on each side of the interface, and the same atoms of each slab alone, for up to three pairs of endings. The values are those of the pair with the highest work of separation less the cost of its two cuts, which is the potential's less what the bare slabs gain in DFT. Band edges are those of the unstrained bulk crystals in HSE06, plus any spin–orbit shift from r²SCAN in VASP, lined up by the atoms' potentials in each slab's middle, and followed to the interface along any field there.", "check_against_measurements": {"summary": "The barriers were compared with published measurements on 249 pairs, whatever face was measured and with a pair's two barriers related by its measured gap, and were 0.45 eV off for electrons and 0.53 for holes (root mean square), with the largest misses on wide gaps. Their differences between two substrates under one metal beat predicting none, though for electrons only narrowly without the gaps of over 5 eV, but those between two metals on one substrate didn't: they were 0.44 eV off against 0.38, though 70% of those measured at 0.2 eV or more had the right sign. The works were compared with those of 62 pairs, mostly from liquid drops on ceramics or glass and then raised by 28% (the median by which the solid metals' calculated surface energies exceed their liquids' measured surface tensions), and were 0.76 J/m² too high on average, most of all on nitrides, SiC and diamond, and their differences were worse than predicting none (1.04 against 0.54 J/m²). The dipole is unchecked. Where two metals' barriers were calculated to differ by 0.65 eV or more, the measured difference was typically a third of that, so a ranking of metals is the calculation's, and may not hold in real contacts. The 25 electron barriers that were calculated at 0.6 eV or less, with 1.5 eV or more for holes, were 0.5 eV too low on average. About a fifth of the library was added after this comparison: most of its magnets, ordered alloys and semimetals, every crystal of over 24 atoms, and those with Pr, Nd or a noble gas. Eleven electron barriers with those metals, seven of them Cr's, were then 0.77 eV off, or 0.43 without Cr on BN, which was 2.2 eV too low. Three more were stopped unfinished.", "properties": {"electron barrier": {"bar": "missed, with an error in a change of substrate of 0.63 eV, against a bar of 0.40 and 1.31 for predicting no change", "least_change_taken_as_resolved": "0.65 eV"}, "hole barrier": {"bar": "missed, with an error in a change of substrate of 0.80 eV, against a bar of 0.40 and 1.71 for predicting no change", "least_change_taken_as_resolved": "0.8 eV"}}, "failed": {"a barrier's change between two metals on one substrate": "an error of 0.44 eV, against a bar of 0.40 and 0.38 for predicting no change", "work of separation": "an error in a change of 1.04 J/m², against a bar of 0.45 and 0.54 for predicting no change"}}, "known_limit": "Against measurements of liquid metals on crystals with a gap, this method's works of separation did worse than predicting no change. They are those of ideal, clean faces, and can be many times the measured ones, above all on diamond, SiC and nitrides.", "warnings": ["Nothing tests how far the two crystals would react in time, or whether this interface could be grown. Other faces, endings or oxygen contents can give very different values."], "caution": "Some of these results are doubtful; see the notes after them.", "substrate": {"formula": "CdS", "space_group": "P6_3mc", "lattice_lengths_A": [4.149, 4.149, 6.761], "face": "(11-20)", "cells_in_the_ending": 1, "outer_planes_before_relaxing": "Cd₂S₂, Cd₂S₂ at 2.1 Å", "on_the_relaxed_bare_face": "each element's outermost atom lies at a depth of 0.0 Å for S and 0.6 Å for Cd", "hse06_gap_eV": 2.19, "r2scan_rvv10_gap_without_spin_orbit_coupling_eV": 1.59, "spin_orbit_coupling_included": true, "bare_ionisation_energy_eV": 6.67, "bare_electron_affinity_eV": 4.48}, "film": {"formula": "LiPb", "space_group": "R-3m", "lattice_lengths_A": [4.973, 4.973, 6.115], "face": "(10-11)", "cells_in_the_ending": 1, "outer_planes_before_relaxing": "Li, Pb at 1.8 Å", "on_the_relaxed_bare_face": "each element's outermost atom lies at a depth of 0.0 Å for Li and 1.6 Å for Pb", "note": "The lattice lengths are the unstrained crystal's, and the bare levels the strained film's.", "bare_work_function_eV": 2.76}, "fit": "4 cells of LiPb(10-11) on 1 of CdS(11-20), with [01-1-1] along [0001], in 48.6 Å² and 68 atoms; the film is strained by +2.1% and −4.0% in the plane and +1.3% along its normal", "values": {"electron_barrier_eV": 0.05, "hole_barrier_eV": 2.14, "work_of_separation_J_per_m2": 0.95, "shortest_distance_across_A": 2.4, "interface_dipole_eV": -1.77}, "standard_errors": {"electron_barrier_eV": 0.2, "hole_barrier_eV": 0.2, "interface_dipole_eV": 0.2}, "definitions": {"electron_barrier_eV": "The substrate's conduction edge less the Fermi level.", "hole_barrier_eV": "The Fermi level less the substrate's valence edge.", "work_of_separation_J_per_m2": "The energy to part the interface into two relaxed slabs, with the film still strained.", "shortest_distance_across_A": "The shortest distance between an atom of the substrate and one of the film.", "interface_dipole_eV": "How far joining raises the film's levels against the substrate's, from where a common vacuum level puts them.", "standard_errors": "Rough allowances for tied endings, a field in a slab, charge in r²SCAN's bands or a semimetal's gap on the k-mesh. They aren't statistical, and leave out the method's own error."}, "search": ["the learned potential PET-MAD, with D3's dispersion, relaxed 32 placings of 2 pairs of endings, and has a work of separation of 1.11 J/m² for this one", "CdS ends, before relaxing and in one cell of its face, in Cd₂S₂, Cd₂S₂ at 2.1 Å", "LiPb ends, before relaxing and in one cell of its face, in Li, Pb at 1.8 Å"], "other_endings": ["in the same DFT with LiPb ending in Pb, Li at 1.8 Å, which ranks 0.45 J/m² behind: electron barrier 0.34 eV, hole barrier 1.85 eV, dipole −0.75 eV and work of separation 0.51 J/m², with a bare work function of 4.07 eV for LiPb and Pb–S nearest across (its joined cell's furthest atom, of Pb, moved 0.34 Å)"], "bonding": "shortest distance across 2.40 Å (Li–S, the film's atom first); contacts within 1.17 times their covalent radii and 0.7 Å of both atoms' shortest: Li–S 12.3 per nm² at 2.40–2.53 Å, Li–Cd 16.5 per nm² at 2.78–3.01 Å, Pb–Cd 4.1 per nm² at 3.14 Å", "structure": {"cell_A": [[6.761, 0.0, 0.0], [0.0, 7.187, 0.0], [0.0, 0.0, 44.8]], "symbols": "Cd Cd S S Cd Cd S S Cd Cd S S Cd Cd S S Cd Cd S S Cd Cd S S Cd Cd S S Cd Cd S S Cd Cd S S Pb Li Pb Li Pb Li Pb Li Pb Li Pb Li Pb Li Pb Li Pb Li Pb Li Pb Li Pb Li Pb Li Pb Li Pb Li Pb Li", "substrate_atoms": 36, "positions_from_the_learned_potential_A": [[6.43, 4.38, 7.68], [3.05, 2.8, 7.68], [4.12, 4.92, 7.07], [0.74, 2.27, 7.06], [6.75, 1.17, 9.18], [3.37, 6.02, 9.19], [4.19, 1.24, 9.28], [0.81, 5.95, 9.28], [6.74, 4.77, 11.38], [3.36, 2.42, 11.38], [4.19, 4.81, 11.31], [0.81, 2.37, 11.31], [0.0, 1.2, 13.4], [3.38, 5.99, 13.4], [4.22, 1.2, 13.4], [0.84, 5.99, 13.4], [0.0, 4.79, 15.48], [3.38, 2.4, 15.48], [4.22, 4.79, 15.48], [0.84, 2.4, 15.48], [0.0, 1.2, 17.55], [3.38, 5.99, 17.55], [4.22, 1.2, 17.55], [0.84, 5.99, 17.55], [6.75, 4.84, 19.62], [3.37, 2.35, 19.62], [4.22, 4.74, 19.61], [0.84, 2.45, 19.61], [6.75, 1.35, 21.68], [3.37, 5.84, 21.67], [4.21, 1.07, 21.67], [0.83, 6.11, 21.68], [6.71, 5.29, 23.86], [3.33, 1.85, 23.88], [4.11, 4.59, 23.77], [0.72, 2.58, 23.79], [6.35, 5.38, 37.74], [4.66, 7.18, 35.97], [6.35, 5.38, 34.35], [4.66, 7.18, 32.6], [6.35, 5.38, 30.81], [4.67, 7.14, 29.12], [6.61, 5.51, 27.0], [4.38, 6.5, 25.2], [2.97, 5.38, 37.74], [1.28, 7.18, 35.97], [2.97, 5.38, 34.35], [1.28, 7.18, 32.6], [2.97, 5.38, 30.81], [1.3, 0.03, 29.12], [2.97, 5.53, 27.47], [0.98, 0.66, 25.22], [6.35, 1.79, 37.74], [4.66, 3.58, 35.97], [6.35, 1.78, 34.35], [4.66, 3.58, 32.6], [6.35, 1.79, 30.81], [4.71, 3.65, 28.93], [6.36, 1.67, 27.5], [5.54, 3.11, 25.18], [2.97, 1.79, 37.74], [1.28, 3.58, 35.97], [2.97, 1.78, 34.35], [1.28, 3.58, 32.6], [2.97, 1.79, 30.81], [1.33, 3.57, 28.96], [3.23, 1.67, 27.01], [2.17, 4.08, 25.14]], "relaxed_positions_A": [[6.43, 4.38, 7.68], [3.05, 2.8, 7.68], [4.12, 4.92, 7.07], [0.74, 2.27, 7.06], [6.75, 1.17, 9.18], [3.37, 6.02, 9.19], [4.19, 1.24, 9.28], [0.81, 5.95, 9.28], [6.74, 4.77, 11.38], [3.36, 2.42, 11.38], [4.19, 4.81, 11.31], [0.81, 2.37, 11.31], [0.0, 1.2, 13.4], [3.38, 5.99, 13.4], [4.22, 1.2, 13.4], [0.84, 5.99, 13.4], [0.0, 4.79, 15.48], [3.38, 2.4, 15.48], [4.22, 4.79, 15.48], [0.84, 2.4, 15.48], [0.0, 1.2, 17.55], [3.38, 5.99, 17.55], [4.22, 1.2, 17.55], [0.84, 5.99, 17.55], [6.74, 4.84, 19.64], [3.36, 2.34, 19.64], [4.21, 4.73, 19.59], [0.83, 2.46, 19.59], [6.72, 1.35, 21.67], [3.33, 5.83, 21.66], [4.18, 1.07, 21.67], [0.8, 6.12, 21.68], [6.69, 5.28, 23.9], [3.31, 1.9, 23.91], [4.09, 4.57, 23.73], [0.7, 2.62, 23.74], [6.48, 5.38, 37.9], [4.79, 7.18, 36.13], [6.48, 5.38, 34.51], [4.8, 7.18, 32.76], [6.48, 5.39, 30.97], [4.78, 7.17, 29.18], [6.6, 5.57, 27.03], [4.3, 6.52, 25.11], [3.1, 5.38, 37.9], [1.41, 7.18, 36.13], [3.1, 5.38, 34.51], [1.41, 7.18, 32.76], [3.1, 5.39, 30.97], [1.4, 0.01, 29.18], [3.12, 5.46, 27.51], [0.92, 0.66, 25.12], [6.48, 1.79, 37.9], [4.79, 3.58, 36.13], [6.48, 1.79, 34.51], [4.8, 3.58, 32.76], [6.48, 1.79, 30.97], [4.81, 3.6, 29.02], [6.5, 1.72, 27.52], [5.54, 3.09, 25.19], [3.1, 1.79, 37.9], [1.41, 3.58, 36.13], [3.1, 1.79, 34.51], [1.41, 3.58, 32.76], [3.1, 1.79, 30.97], [1.43, 3.58, 29.02], [3.22, 1.61, 27.03], [2.16, 4.09, 25.18]], "largest_force_eV_per_A": 0.023}, "notes_on_the_results": {"warnings": ["The Fermi level has reached r²SCAN's own conduction band, whose carriers hold it back, so the barriers are less sure. The edges are read just behind the relaxed atoms."]}, "run_times": ["structure search with the learned potential PET-MAD and D3 (68 atoms): 138 s on 16 vCPUs (AMD EPYC).", "r²SCAN+rVV10 potentials and edges of a bulk crystal in our DFT code (4 atoms): 5 s on 16 vCPUs (Intel Xeon).", "HSE06 band edges of a bulk crystal in our DFT code (4 atoms): 23 s on 16 vCPUs (Intel Xeon).", "r²SCAN+rVV10 relaxation of a slab in our DFT code, 5 runs (32 to 68 atoms): 16 to 161 s each on 16 vCPUs (AMD EPYC).", "r²SCAN+rVV10 single point of a slab in our DFT code, 5 runs (32 to 68 atoms): 33 to 241 s each on 16 vCPUs (AMD EPYC, Intel Xeon)."]}